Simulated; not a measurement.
{"formula": "RaSr2Se3", "space_group": "P-3m1", "property": "band gap", "method": {"name": "HSE06, without phonons or spin–orbit coupling, but for the values that name the coupling", "program": "dft", "known_error": "In our tests on 150 semiconductors to which it gave 1 to 4 eV, HSE06 missed the measured gap by 0.3 eV on average, and was up to about 1 eV too narrow in ionic ones."}, "notes": ["The change that spin–orbit coupling makes to the gap is from HSE06 made self-consistent with it.", "In our tests on 16 gaps under 4 eV, HSE06 with the coupling was 0.2 eV narrower than measured on average, and it can be 1 eV narrower in an ionic crystal.", "The remaining notes are on the crystal's structure and ground state.", "Nearly all the compounds of Ra from which the hull is built are copies of like elements' compounds, so a missing competing phase is likelier than usual."], "structure": {"cell": {"a": 4.537, "c": 11.185}, "sites": [["Ra", "1a", 0, 0, 0], ["Sr", "2d", "1/3", "2/3", 0.3427], ["Se", "1b", 0, 0, 0.5], ["Se", "2d", "1/3", "2/3", 0.8143]], "relaxed_in": "r²SCAN+rVV10", "starting_structure": "a guess, made by putting other elements into another crystal's structure, with its cell estimated from like compounds, by learned potentials and a fit to DFT's volumes"}, "values": {"band_gap_eV": 2.93, "gap_type": "indirect", "valence_top_at": "Γ", "conduction_bottom_at": "M", "least_direct_gap_eV": 3.37, "least_direct_gap_at": "M", "band_gap_with_spin_orbit_eV": 2.79, "least_direct_gap_with_spin_orbit_eV": 3.19}, "ground_state": {"method": "r²SCAN+rVV10", "program": "dft", "energy_above_hull_meV_per_atom": 21, "band_gap_eV": 2.45, "band_gap_with_spin_orbit_eV": 2.33, "magnetic_order": "none"}, "run_times": {"this_property": ["HSE06 single point with band energies (6 atoms, 50 k-points, bands at 2 k-points): 13 s on 16 vCPUs (AMD EPYC).", "HSE06 single point (6 atoms, 36 k-points): 9 s on 16 vCPUs (Intel Xeon).", "HSE06+SOC single point (6 atoms, 36 k-points): 2.1 min on 32 vCPUs (Intel Xeon).", "Together these used 74 vCPU-minutes."]}}